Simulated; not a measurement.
{"property": "nucleation of a metal on a surface: a small cluster, flat against heaped", "metal": "Pt", "atoms": 3, "substrate": "bare RuO₂(110)", "series": ["Pt clusters on bare RuO₂(110), by the number of atoms", "Clusters of 3 atoms on bare RuO₂(110), by the metal", "Clusters of 3 Pt atoms, by the substrate"], "slab": "The slab was cut from the bulk crystal, with 3 trilayers. The lowest is held at the bulk's places. Its cell has 108 atoms. This slab's lowest state is magnetic in r²SCAN+rVV10, and more weakly so in RPBE, which wasn't checked against a measurement.", "method": "Plane-wave PAW DFT, with a dipole correction, a 3×3 k-mesh and 0.15 eV of Gaussian smearing, from which the energies are extrapolated to none. PBEsol (cutoff 510 eV) chose the structures. r²SCAN+rVV10 (570 eV) and RPBE (510 eV) relaxed those again wherever they give a value, with no wider search. All are on r²SCAN+rVV10's lattice. In the DFT code each final energy had a search for lower electronic states with collinear spins, which doesn't try every magnetic order. There is no spin–orbit, zero-point or thermal term, and no vibrations were calculated. The free atom is in each method's lowest state, which needn't be the real atom's.", "search": "The learned potentials PET-MAD-S v1.6.0 and PET-OMat-S v1.0.0 (with D3) and a third one relaxed 370 random, grown and altered starts, and any that split or came within 4.3 Å of its periodic image was dropped. PBEsol at 450 eV on a 2×2 k-mesh shifted off Γ began to relax 17 of their low structures, and went on with 8, of which 4 had the full settings. A potential also chose some of the relaxations' steps, but every structure here ends on DFT's own forces (at most 0.06 eV/Å, or 0.08 in the other relaxed methods).", "definitions": "A cluster is heaped if an atom sits on top of others, or stands over 1.2 Å above one and clearly further from the slab, so an upright one counts. Any other is called flat, and can be tilted, puckered or even three-dimensional. Either may be a saddle. One under which a bond of the slab has parted counts apart, as reacted. Reactions, alloying and defects weren't searched for. But for their difference, the energies are of the lower of flat and heaped, and a positive binding is a gain.", "known_errors": "This method missed our own marks against measurements. In r²SCAN+rVV10, dimers' binding on metals had a median error of 47% (0.09 eV; always guessing the measured median gives 34%), too strong in 6 of 14, with the right sign in 10 of 11 changes over 0.1 eV. Lone atoms' binding, nearly all on metals, had a median error of 26% (0.53 eV; always guessing the measured median gives 15%), too strong in 21 of 26, with the right sign in 48 of 62 changes over 0.1 eV. Whether the flat cluster of six is the lower gave the observed wetting in 50 of 59 pairs, and wrongly said 'wets' in 9 and 'does not wet' in 0, while guessing that metals alone are wetted gets 50. No nitride, silica or passivated face was among these. A search of twice the effort from another seed, on 25 random pairs of this sort, ended over 0.1 eV lower for 8 of 129 structures and as much higher for 1 (by at most 1.2 eV, or 11% of that one's binding against free atoms). It found 6 forms that the first hadn't, and missed 3. With a denser mesh (and a metal one layer thicker) or a wider sheet, the binding per atom of 12 clusters of four against free atoms moved by at most 0.09 eV (2%). Heaped less flat moved by at most 0.11 eV (10% of its mean size), but for one case whose new search missed the lowest heap, by 2.0 eV.", "doubts": ["Some of these results are doubtful; see the notes after them."], "energies_eV": {"heaped less flat, for the whole cluster (positive if flat is lower)": {"PBEsol": 0.33, "r²SCAN+rVV10": 0.5, "RPBE": 0.02}, "binding per atom, against lone adatoms": {"PBEsol": 1.01, "r²SCAN+rVV10": 0.94, "RPBE": 0.77}, "binding of the last atom, against a lone adatom": {"PBEsol": 1.36, "r²SCAN+rVV10": 1.56, "RPBE": 1.09}, "energy per atom over the bulk metal": {"PBEsol": 1.73, "r²SCAN+rVV10": 1.71, "RPBE": 1.45}, "binding per atom, against free atoms": {"PBEsol": 4.68, "r²SCAN+rVV10": 4.4, "RPBE": 3.38}}, "agreement_on_the_sign": {"heaped less flat, for the whole cluster (positive if flat is lower)": "too close to tell, as a value is within 0.05 eV of zero", "binding per atom, against lone adatoms": "all 3 methods agree"}, "structures_in_PBEsol": {"surface_cell_ang": [[11.25, 0.0], [-4.16, 10.45]], "flat": {"shape": "planar", "raised_atoms": 0, "distances_between_neighbours_ang": [2.48, 2.52, 2.54], "each_atom's_nearest_in_the_slab_ang": ["Ru 2.53", "O 1.98", "O 2.01"], "heights_over_the_clean_slab's_highest_atom_but_H_ang": [1.22, 1.02, 1.06], "largest_move_of_a_slab_atom_but_H_ang": 0.28, "bader_charge_e": 0.47, "atoms'_Hirshfeld_moments_muB": [-0.2, 0.0, -0.2], "moment_of_the_cell_muB": 3.2, "work_function_eV": 5.26, "binding_within_the_cluster_lifted_off_and_frozen_eV": 8.18, "binding_of_that_frozen_cluster_to_the_slab_eV": 5.86, "distance_to_its_periodic_image_ang": 8.8, "atoms_from_its_middle_ang": ["Pt 1.31 -0.58 0.12", "Pt -1.14 -0.88 -0.08", "Pt -0.16 1.46 -0.04"], "nearest_slab_atoms_ang": ["O -2.69 -1.82 -0.90", "O 0.72 3.03 -0.92", "Ru 1.60 -1.10 -2.34", "Ru -0.95 0.59 -2.32", "O -0.32 -1.29 -2.52", "O 1.03 0.77 -2.51", "O -1.60 2.49 -2.28", "Ru -1.44 -2.86 -2.22", "O 3.33 1.44 -1.12", "O -2.94 0.51 -2.27", "O -0.16 -3.74 -1.12", "Ru 2.08 2.37 -2.23", "O 3.57 -1.01 -2.22", "Ru -0.46 4.08 -2.17"]}, "heaped": {"shape": "planar", "raised_atoms": 1, "distances_between_neighbours_ang": [2.41, 2.46, 2.52], "each_atom's_nearest_in_the_slab_ang": ["O 2.02, O 2.25", "O 1.97", "O 3.74"], "heights_over_the_clean_slab's_highest_atom_but_H_ang": [0.9, 1.23, 2.85], "largest_move_of_a_slab_atom_but_H_ang": 0.31, "bader_charge_e": 0.51, "atoms'_Hirshfeld_moments_muB": [0.0, 0.0, 0.0], "moment_of_the_cell_muB": 3.7, "work_function_eV": 5.15, "binding_within_the_cluster_lifted_off_and_frozen_eV": 8.25, "binding_of_that_frozen_cluster_to_the_slab_eV": 5.46, "distance_to_its_periodic_image_ang": 9.5, "atoms_from_its_middle_ang": ["Pt 1.09 0.50 -0.76", "Pt -0.79 -1.15 -0.43", "Pt -0.31 0.65 1.19"], "nearest_slab_atoms_ang": ["O -1.57 -2.59 -1.50", "O 1.76 2.28 -1.46", "O 1.98 -0.07 -2.74", "Ru -0.06 -0.22 -2.87", "O -2.00 -0.31 -2.94", "O -0.65 1.67 -2.85", "O 0.64 -2.09 -2.90", "Ru 3.09 1.60 -2.77", "Ru -3.04 -1.94 -2.76"]}}, "lone_adatom": {"binding_against_the_free_atom_eV": {"PBEsol": 3.68, "r²SCAN+rVV10": 3.46, "RPBE": 2.61}, "in_PBEsol": {"each_atom's_nearest_in_the_slab_ang": ["O 1.92"], "heights_over_the_clean_slab's_highest_atom_but_H_ang": [1.06], "largest_move_of_a_slab_atom_but_H_ang": 0.33, "bader_charge_e": 0.17, "atoms'_Hirshfeld_moments_muB": [0.0], "moment_of_the_cell_muB": 5.0, "work_function_eV": 5.25}}, "free_atom's_unpaired_electrons": {"PBEsol": 2.0, "r²SCAN+rVV10": 2.0, "RPBE": 2.0}, "bulk_metal_cohesive_energy_eV": {"PBEsol": 6.41, "r²SCAN+rVV10": 6.11, "RPBE": 4.83}, "clean_slab_in_PBEsol": {"work_function_eV": 5.39}, "other_runs": "Those of the lone adatom, the clean slab and the other references are in this pair's record of two atoms, and each smaller cluster's in its own.", "notes_on_the_results": {"doubts": ["Under the heaped cluster of 2, the slab's own moment changed by -6 μB in PBEsol.", "The program questioned the state or energy of the free atom in PBEsol (fractionally_occupied_shell).", "The clean slab is magnetic in PBEsol, r²SCAN+rVV10 and RPBE, which may be an artefact, and the energies there include whatever of that magnetism the metal quenches."]}, "run_times": ["relaxations with a learned potential, and not DFT, 4 runs (111 atoms): 1 to 15 s each on one shared H100.", "search for a cluster's structures on the learned potential PET-MAD-S v1.6.0 (111 atoms): 1,317 s on 8 vCPUs (AMD EPYC).", "search for a cluster's structures on the learned potential PET-OMat-S v1.0.0 (111 atoms): 525 s on 8 vCPUs (AMD EPYC).", "PBEsol points of a first look at a cluster, in the DFT code, 9 runs (111 atoms): 142 to 1,020 s each on 16 vCPUs (AMD EPYC, AMD EPYC 9755, Intel Xeon, Intel Xeon 6975P-C).", "PBEsol points of a first look at a cluster (first steps chosen on PET-MAD-S v1.6.0, corrected to them), in the DFT code, 3 runs (111 atoms): 176 to 263 s each on 16 vCPUs (AMD EPYC 9755, Intel Xeon, Intel Xeon 6975P-C).", "PBEsol points of a first look at a cluster (first steps chosen on PET-OMat-S v1.0.0, corrected to them), in the DFT code, 5 runs (111 atoms): 174 to 619 s each on 16 vCPUs (AMD EPYC, Intel Xeon, Intel Xeon 6975P-C, Intel Xeon Platinum 8488C).", "PBEsol points that relax a cluster (first steps chosen on PET-OMat-S v1.0.0, corrected to them), in the DFT code, 2 runs (111 atoms): 321 to 363 s each on 16 vCPUs (Intel Xeon).", "PBEsol points that relax a cluster, in the DFT code, 3 runs (111 atoms): 237 to 339 s each on 16 vCPUs (Intel Xeon).", "PBEsol points that relax a cluster (first steps chosen on PET-MAD-S v1.6.0, corrected to them), in the DFT code, 2 runs (111 atoms): 147 to 601 s each on 16 vCPUs (Intel Xeon).", "PBEsol points that relax a cluster, with the search for lower states (first steps chosen on PET-OMat-S v1.0.0, corrected to them), in the DFT code, 2 runs (111 atoms): 805 to 2,070 s each on 32 vCPUs (AMD EPYC, Intel Xeon).", "PBEsol points that relax a cluster, with the search for lower states (first steps chosen on PET-MAD-S v1.6.0, corrected to them), in the DFT code, 2 runs (111 atoms): 598 to 1,823 s each on 32 vCPUs (AMD EPYC, Intel Xeon).", "r²SCAN+rVV10 points that relax a cluster, with the search for lower states (first steps chosen on PET-OMat-S v1.0.0, corrected to them), in the DFT code (111 atoms): 1,808 s on 32 vCPUs (Intel Xeon).", "RPBE points that relax a cluster, with the search for lower states (first steps chosen on PET-OMat-S v1.0.0, corrected to them), in the DFT code (111 atoms): 957 s on 32 vCPUs (AMD EPYC).", "PBEsol single points of a cluster lifted off its slab, with the search for lower states, in the DFT code, 2 runs (3 atoms): 49 to 57 s each on 8 vCPUs (AMD EPYC, AMD EPYC 9755).", "r²SCAN+rVV10 points that relax a cluster, with the search for lower states (first steps chosen on PET-MAD-S v1.6.0, corrected to them), in the DFT code (111 atoms): 1,551 s on 32 vCPUs (AMD EPYC).", "RPBE points that relax a cluster, with the search for lower states (first steps chosen on PET-MAD-S v1.6.0, corrected to them), in the DFT code (111 atoms): 1,016 s on 32 vCPUs (AMD EPYC)."]}